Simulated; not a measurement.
{"subject": "Diffusion of Mo along the Σ5 (210)[001] symmetric tilt boundary of Rh (fcc)", "series": ["Solutes and the host's own atoms diffusing along the Σ5 (210)[001] symmetric tilt boundary of Rh (fcc), in which the moving element changes", "Diffusion of Mo along grain boundaries of Rh (fcc), in which the boundary changes", "Diffusion of Mo along the Σ5 (210)[001] symmetric tilt boundary of metals, in which the host changes"], "method": "Plane-wave PAW r²SCAN, at a cutoff of 450 eV, with no spin–orbit coupling, zero-point energy, tunnelling or entropy. The periodic cell has 150 sites and one defect, 8.5 Å from its images. Its size is fixed, as are the atoms at its second boundary, 13.1 Å away. The perfect crystal's cell has 108 sites, and meshes that are about as dense. A learned potential proposed the defect's forms and the hops between them, some of several atoms at once, within about 4.5 Å of the boundary. An optimiser of ours then relaxed on r²SCAN's forces the forms that might be lowest, and the forms and saddles of the lowest routes, aiming at 0.03 eV/Å, on 5 k-points and with a Gaussian smearing of 0.25 eV. Those runs had no spin. It passed by those of the host's hops that the potential, corrected by the case's DFT results, put about 0.3 eV or more under their route's top. Hops in which atoms pass from site to site in a ring round the cell were left out. Each relaxed hop was traced from end to end, in steps that move no atom by more than about 1 Å, so a short one may have no points but its ends and its top. No frequencies were calculated. Each energy is a single point on 25 k-points, with a search for lower electronic states, extrapolated from a smearing of 0.15 eV. There the program solves a few k-points and interpolates to the rest, and the search's trials take a coarser mesh. The other methods are such single points on r²SCAN's deciding structures, on 25 k-points, scaled to their own volume of Rh: PBEsol (360 eV, lengths × 0.9943) and RPBE (360 eV, lengths × 1.0142). Lengths, charges and moments are r²SCAN's. A route is a chain of hops that carries Mo on without end, at least partly along the named direction, and its migration barrier is its highest point over that defect's lowest form. A guest and its vacancy or extra atom travel together, within about half the cell's width, so routes on which they part are left out. Each activation energy counts from the lowest state in its own cell, so where the boundary binds the mover it can have a higher one than the crystal and still carry more. An activation energy adds the cost of forming that defect from the lowest state of Mo in the same cell, with the host's atoms taken from or given to the perfect crystal.", "known_errors": "In random cases without a gap, a second search, twice as hard and on another potential, changed the easiest direction's value by 0.03 eV on average (2% of the mean value), and by over 0.1 eV in 4 of 32, and the other direction's by 0.02 eV on average (1% of the mean value), and by over 0.1 eV in 3 of 32. In tests, mostly of metals' grain boundaries, a new search in a cell of about twice the area changed the easiest direction's value by 0.15 eV on average (8% of the mean value), and by over 0.1 eV in 7 of 12, and the other direction's by 0.13 eV on average (6% of the mean value), and by over 0.1 eV in 3 of 11. One ordered boundary or interface at 0 K isn't a real one, which is more disordered and has many routes.", "lab_check": "This sort missed its lab check, of activation energies in metals. Differences between guests in one metal were off by 0.41 eV, or 148% of their measured size. Differences between metals' self-diffusion were off by 0.50 eV, or 54% of their measured size. Most guests' measurements are of the triple product, which includes segregation, and were compared with the route's top over the guest in the perfect crystal. The median of three of our higher-energy boundaries stood for a polycrystal. Each was taken in its easiest direction, though a real polycrystal needs the harder ones too.", "clean_boundary": {"method": "r²SCAN", "crystal": "fcc", "sigma": 5, "disorientation_deg": 36.87, "energy_J_m2": 1.457, "excess_volume_A": 0.38, "work_of_separation_J_m2": 4.15, "roomiest_hole_radius_A": 2.2, "roomiest_hole_radius_in_the_bulk_A": 1.9, "repeat_in_coincidence_cells": 1, "found_by": "A search of 1,798 trials on interatomic potentials, ranked by the learned PET-MAD, varied the grains' slide, the boundary's number of atoms and its repeat, at the crystal's composition. r²SCAN relaxed the lowest candidates, and this is the lowest of those that ended soundly, or the simplest that ties with it."}, "in_the_perfect_crystal": [{"defect": "Mo on a site", "searched": {"PET-MAD": {"starts": 5, "forms": 1}, "r²SCAN": {"forms": 1}}, "forms": [{"form": "A", "Mo": {"neighbours_A": {"Rh": [2.67, 2.67, 2.67, 2.67, 2.67, 2.67, 2.67, 2.67, 2.67, 2.67, 2.67, 2.67]}, "next_atom_beyond_those_A": 3.8, "Voronoi_volume_A3": 13.5, "from_the_nearest_Rh_site_A": 0.0, "Bader_charge_e": 1.08}, "over_the_lowest_form_eV": {"r²SCAN": 0.0}}], "lowest_form_over_the_lowest_state_of_Mo_here_eV": {"r²SCAN": 0.0, "PBEsol": 0.0, "RPBE": 0.0}}, {"defect": "Mo in place of Rh, with one Rh vacancy", "searched": {"PET-MAD": {"starts": 20, "forms": 6, "paths": 12}, "r²SCAN": {"forms": 3, "paths": 2}}, "forms": [{"form": "A", "Mo": {"neighbours_A": {"Rh": [2.65, 2.65, 2.65, 2.65, 2.67, 2.67, 2.68, 2.69, 2.69, 2.69, 2.69, 2.72]}, "next_atom_beyond_those_A": 3.77, "Voronoi_volume_A3": 13.5, "from_the_nearest_Rh_site_A": 0.04, "Bader_charge_e": 1.09}, "emptiest_Rh_site_before_it_was_emptied": {"neighbours_A": {"Rh": [2.69, 2.69, 2.69, 2.69, 2.69, 2.69, 2.69, 2.69, 2.69, 2.69, 2.69, 2.69]}, "next_atom_beyond_those_A": 3.8, "Voronoi_volume_A3": 13.7}, "nearest_atom_to_that_site_now_A": 2.64, "Mo_to_that_A": 5.33, "over_the_lowest_form_eV": {"r²SCAN": 0.0}}, {"form": "B", "Mo": {"neighbours_A": {"Rh": [2.67, 2.67, 2.67, 2.67, 2.67, 2.67, 2.67, 2.67, 2.67, 2.67, 2.67, 2.68]}, "next_atom_beyond_those_A": 3.8, "Voronoi_volume_A3": 13.5, "from_the_nearest_Rh_site_A": 0.0, "Bader_charge_e": 1.09}, "emptiest_Rh_site_before_it_was_emptied": {"neighbours_A": {"Rh": [2.69, 2.69, 2.69, 2.69, 2.69, 2.69, 2.69, 2.69, 2.69, 2.69, 2.69, 2.69]}, "next_atom_beyond_those_A": 3.8, "Voronoi_volume_A3": 13.7}, "nearest_atom_to_that_site_now_A": 2.63, "Mo_to_that_A": 7.11, "over_the_lowest_form_eV": {"r²SCAN": 0.04}}, {"form": "C", "Mo": {"neighbours_A": {"Rh": [2.62, 2.62, 2.62, 2.62, 2.67, 2.67, 2.68, 2.7, 2.7, 2.7, 2.7]}, "next_atom_beyond_those_A": 3.74, "Voronoi_volume_A3": 14.3, "from_the_nearest_Rh_site_A": 0.05, "Bader_charge_e": 1.08}, "emptiest_Rh_site_before_it_was_emptied": {"neighbours_A": {"Rh": [2.69, 2.69, 2.69, 2.69, 2.69, 2.69, 2.69, 2.69, 2.69, 2.69, 2.69, 2.69]}, "next_atom_beyond_those_A": 3.8, "Voronoi_volume_A3": 13.7}, "nearest_atom_to_that_site_now_A": 2.63, "Mo_to_that_A": 2.64, "over_the_lowest_form_eV": {"r²SCAN": 0.15}}], "lowest_form_over_the_lowest_state_of_Mo_here_eV": {"r²SCAN": 1.73, "PBEsol": 1.97, "RPBE": 1.63}, "main_hops": [{"hop": 1, "between_forms": ["C", "C"], "atoms_that_move_A": [["Mo", 2.59]], "Mo_at_the_top": {"neighbours_A": {"Rh": [2.42, 2.42, 2.42, 2.43, 2.91, 2.91, 2.93, 2.93]}, "next_atom_beyond_those_A": 3.53, "Voronoi_volume_A3": 16.9, "Bader_charge_e": 1.09}, "top_over_its_two_ends_eV": {"r²SCAN": [2.05, 2.05]}, "top_over_the_lowest_form_eV": {"r²SCAN": 2.2}}], "lowest_route_in_any_direction": {"hops_in_a_repeat": 4, "repeat_A": 2.69, "highest_hop": 1, "migration_barrier_eV": {"r²SCAN": 2.2, "PBEsol": 2.26, "RPBE": 2.06}}}, {"defect": "Mo as an interstitial, or on a site beside an interstitial Rh atom", "not_calculated": "The learned potential put this defect's forms, and any routes that it found, over 1 eV above another's."}], "at_the_boundary": [{"defect": "Mo on a site", "searched": {"PET-MAD": {"starts": 27, "forms": 11}, "r²SCAN": {"forms": 6}}, "forms": [{"form": "A", "Mo": {"height_A": 2.62, "neighbours_A": {"Rh": [2.56, 2.56, 2.66, 2.66, 2.67, 2.69, 2.7, 2.71, 2.72, 2.72, 2.74, 2.78]}, "next_atom_beyond_those_A": 3.69, "Voronoi_volume_A3": 13.6, "from_the_nearest_Rh_site_A": 0.07, "Bader_charge_e": 1.08}, "over_the_lowest_form_eV": {"r²SCAN": 0.0}}, {"form": "B", "Mo": {"height_A": 4.44, "neighbours_A": {"Rh": [2.63, 2.63, 2.65, 2.65, 2.67, 2.68, 2.69, 2.69, 2.69, 2.7, 2.71, 2.71]}, "next_atom_beyond_those_A": 3.64, "Voronoi_volume_A3": 13.5, "from_the_nearest_Rh_site_A": 0.02, "Bader_charge_e": 1.09}, "over_the_lowest_form_eV": {"r²SCAN": 0.07}}], "lowest_form_over_the_lowest_state_of_Mo_here_eV": {"r²SCAN": 0.0, "PBEsol": 0.0, "RPBE": 0.0}}, {"defect": "Mo in place of Rh, with one Rh vacancy", "searched": {"PET-MAD": {"starts": 252, "forms": 235, "paths": 602}, "r²SCAN": {"forms": 35, "paths": 15, "further_tops_looked_at": 18}}, "forms": [{"form": "A", "Mo": {"height_A": 2.58, "neighbours_A": {"Rh": [2.55, 2.55, 2.67, 2.67, 2.69, 2.71, 2.71, 2.71, 2.71, 2.71, 2.73, 2.75]}, "next_atom_beyond_those_A": 3.79, "Voronoi_volume_A3": 13.6, "from_the_nearest_Rh_site_A": 0.12, "Bader_charge_e": 1.08}, "emptiest_Rh_site_before_it_was_emptied": {"height_A": 1.15, "neighbours_A": {"Rh": [2.37, 2.58, 2.58, 2.6, 2.6, 2.65, 2.65, 2.78, 2.78, 2.85]}, "next_atom_beyond_those_A": 3.63, "Voronoi_volume_A3": 14.3}, "nearest_atom_to_that_site_now_A": 2.08, "Mo_to_that_A": 3.73, "over_the_lowest_form_eV": {"r²SCAN": 0.0}}, {"form": "B", "Mo": {"height_A": 2.66, "neighbours_A": {"Rh": [2.55, 2.55, 2.67, 2.67, 2.69, 2.71, 2.71, 2.71, 2.71, 2.72, 2.75, 2.76]}, "next_atom_beyond_those_A": 3.79, "Voronoi_volume_A3": 13.6, "from_the_nearest_Rh_site_A": 0.11, "Bader_charge_e": 1.08}, "emptiest_Rh_site_before_it_was_emptied": {"height_A": 1.22, "neighbours_A": {"Rh": [2.37, 2.59, 2.59, 2.6, 2.61, 2.64, 2.64, 2.79, 2.83, 2.83]}, "next_atom_beyond_those_A": 3.64, "Voronoi_volume_A3": 14.4}, "nearest_atom_to_that_site_now_A": 2.08, "Mo_to_that_A": 3.71, "over_the_lowest_form_eV": {"r²SCAN": 0.03}}, {"form": "C", "Mo": {"height_A": 4.32, "neighbours_A": {"Rh": [2.61, 2.65, 2.66, 2.66, 2.66, 2.68, 2.69, 2.69, 2.7, 2.71, 2.71, 2.74]}, "next_atom_beyond_those_A": 3.59, "Voronoi_volume_A3": 13.6, "from_the_nearest_Rh_site_A": 0.07, "Bader_charge_e": 1.1}, "emptiest_Rh_site_before_it_was_emptied": {"height_A": 1.15, "neighbours_A": {"Rh": [2.37, 2.58, 2.58, 2.6, 2.6, 2.65, 2.65, 2.78, 2.78, 2.85]}, "next_atom_beyond_those_A": 3.63, "Voronoi_volume_A3": 14.3}, "nearest_atom_to_that_site_now_A": 2.09, "Mo_to_that_A": 5.2, "over_the_lowest_form_eV": {"r²SCAN": 0.03}}, {"form": "D", "Mo": {"height_A": 1.76, "neighbours_A": {"Rh": [2.6, 2.62, 2.63, 2.67, 2.68, 2.7, 2.71, 2.72, 2.73, 2.75, 2.81]}, "next_atom_beyond_those_A": 3.46, "Voronoi_volume_A3": 14.6, "from_the_nearest_Rh_site_A": 0.12, "Bader_charge_e": 1.07}, "emptiest_Rh_site_before_it_was_emptied": {"height_A": 1.15, "neighbours_A": {"Rh": [2.37, 2.58, 2.58, 2.6, 2.6, 2.65, 2.65, 2.78, 2.78, 2.85]}, "next_atom_beyond_those_A": 3.63, "Voronoi_volume_A3": 14.3}, "nearest_atom_to_that_site_now_A": 2.1, "Mo_to_that_A": 3.9, "over_the_lowest_form_eV": {"r²SCAN": 0.3}}, {"form": "E", "Mo": {"height_A": 1.81, "neighbours_A": {"Rh": [2.62, 2.62, 2.64, 2.66, 2.67, 2.68, 2.69, 2.71, 2.72, 2.79]}, "next_atom_beyond_those_A": 3.5, "Voronoi_volume_A3": 15.7, "from_the_nearest_Rh_site_A": 0.07, "Bader_charge_e": 1.06}, "emptiest_Rh_site_before_it_was_emptied": {"height_A": 1.22, "neighbours_A": {"Rh": [2.37, 2.59, 2.59, 2.6, 2.61, 2.64, 2.64, 2.79, 2.83, 2.83]}, "next_atom_beyond_those_A": 3.64, "Voronoi_volume_A3": 14.4}, "nearest_atom_to_that_site_now_A": 2.09, "Mo_to_that_A": 2.6, "over_the_lowest_form_eV": {"r²SCAN": 0.32}}, {"form": "F", "Mo": {"height_A": 1.83, "neighbours_A": {"Rh": [2.58, 2.59, 2.63, 2.69, 2.7, 2.7, 2.7, 2.72, 2.73, 2.75, 2.76]}, "next_atom_beyond_those_A": 3.57, "Voronoi_volume_A3": 14.6, "from_the_nearest_Rh_site_A": 0.05, "Bader_charge_e": 1.06}, "emptiest_Rh_site_before_it_was_emptied": {"height_A": 1.22, "neighbours_A": {"Rh": [2.37, 2.59, 2.59, 2.6, 2.61, 2.64, 2.64, 2.79, 2.83, 2.83]}, "next_atom_beyond_those_A": 3.64, "Voronoi_volume_A3": 14.4}, "nearest_atom_to_that_site_now_A": 2.09, "Mo_to_that_A": 4.59, "over_the_lowest_form_eV": {"r²SCAN": 0.34}}, {"form": "G", "Mo": {"height_A": 1.25, "neighbours_A": {"Rh": [2.34, 2.49, 2.53, 2.54, 2.6, 2.61, 2.81, 2.81, 2.86]}, "next_atom_beyond_those_A": 3.61, "Voronoi_volume_A3": 15.7, "from_the_nearest_Rh_site_A": 0.03, "Bader_charge_e": 1.07}, "emptiest_Rh_site_before_it_was_emptied": {"height_A": 1.87, "neighbours_A": {"Rh": [2.61, 2.64, 2.64, 2.7, 2.71, 2.71, 2.73, 2.74, 2.74, 2.76, 2.76]}, "next_atom_beyond_those_A": 3.66, "Voronoi_volume_A3": 15.0}, "nearest_atom_to_that_site_now_A": 2.46, "Mo_to_that_A": 2.63, "over_the_lowest_form_eV": {"r²SCAN": 0.75}}, {"form": "H", "Mo": {"height_A": 1.83, "neighbours_A": {"Rh": [2.59, 2.59, 2.61, 2.68, 2.68, 2.7, 2.71, 2.71, 2.73, 2.76, 2.76]}, "next_atom_beyond_those_A": 3.78, "Voronoi_volume_A3": 14.8, "from_the_nearest_Rh_site_A": 0.06, "Bader_charge_e": 1.06}, "emptiest_Rh_site_before_it_was_emptied": {"height_A": 1.79, "neighbours_A": {"Rh": [2.6, 2.65, 2.65, 2.71, 2.71, 2.71, 2.73, 2.74, 2.74, 2.77, 2.77]}, "next_atom_beyond_those_A": 3.66, "Voronoi_volume_A3": 15.0}, "nearest_atom_to_that_site_now_A": 2.45, "Mo_to_that_A": 3.62, "over_the_lowest_form_eV": {"r²SCAN": 0.86}}], "lowest_form_over_the_lowest_state_of_Mo_here_eV": {"r²SCAN": 1.08, "PBEsol": 1.18, "RPBE": 0.97}, "main_hops": [{"hop": 1, "between_forms": ["G", "E"], "atoms_that_move_A": [["Mo", 2.59]], "Mo_at_the_top": {"height_A": 1.16, "neighbours_A": {"Rh": [2.35, 2.48, 2.51, 2.52, 2.73, 2.83]}, "next_atom_beyond_those_A": 3.16, "Voronoi_volume_A3": 17.2, "Bader_charge_e": 1.06}, "top_over_its_two_ends_eV": {"r²SCAN": [0.47, 0.9]}, "top_over_the_lowest_form_eV": {"r²SCAN": 1.21}}, {"hop": 2, "between_forms": ["one that isn't listed", "one that isn't listed"], "atoms_that_move_A": [["Rh", 2.28]], "Rh_at_the_top": {"height_A": 1.81, "neighbours_A": {"Rh": [2.46, 2.48, 2.55, 2.56, 2.61], "Mo": [2.66]}, "next_atom_beyond_those_A": 2.95, "Voronoi_volume_A3": 16.2, "Bader_charge_e": -0.1}, "top_over_the_lowest_form_eV": {"r²SCAN": 1.26}}, {"hop": 3, "between_forms": ["H", "D"], "atoms_that_move_A": [["Rh", 2.62]], "Rh_at_the_top": {"height_A": 1.15, "neighbours_A": {"Rh": [2.43, 2.5, 2.53, 2.6, 2.73, 2.77]}, "next_atom_beyond_those_A": 3.17, "Voronoi_volume_A3": 17.7, "Bader_charge_e": 0.03}, "top_over_its_two_ends_eV": {"r²SCAN": [0.43, 1.0]}, "top_over_the_lowest_form_eV": {"r²SCAN": 1.29}}, {"hop": 4, "between_forms": ["one that isn't listed", "F"], "atoms_that_move_A": [["Rh", 2.62]], "Rh_at_the_top": {"height_A": 1.21, "neighbours_A": {"Rh": [2.43, 2.51, 2.56, 2.59, 2.79, 2.82]}, "next_atom_beyond_those_A": 3.14, "Voronoi_volume_A3": 18.0, "Bader_charge_e": 0.03}, "top_over_the_lowest_form_eV": {"r²SCAN": 1.35}}, {"hop": 5, "between_forms": ["F", "E"], "atoms_that_move_A": [["Rh", 2.61], ["Rh", 2.56]], "Rh_at_the_top": {"height_A": 1.15, "neighbours_A": {"Rh": [2.46, 2.47, 2.48, 2.59, 2.63, 2.71, 2.87], "Mo": [3.03]}, "next_atom_beyond_those_A": 3.15, "Voronoi_volume_A3": 15.6, "Bader_charge_e": -0.04}, "top_over_its_two_ends_eV": {"r²SCAN": [1.12, 1.15]}, "top_over_the_lowest_form_eV": {"r²SCAN": 1.46}}], "lowest_route_along_[001]": {"hops_in_a_repeat": 14, "repeat_A": {"[001]": 3.8, "[1-20]": 0.0}, "highest_hop": 3, "migration_barrier_eV": {"r²SCAN": 1.29, "PBEsol": 1.35, "RPBE": 1.26}}, "lowest_route_along_[1-20]": {"hops_in_a_repeat": 12, "repeat_A": {"[001]": 1.9, "[1-20]": 4.25}, "highest_hop": 5, "migration_barrier_eV": {"r²SCAN": 1.46, "PBEsol": 1.49, "RPBE": 1.37}}}, {"defect": "Mo as an interstitial, or on a site beside an interstitial Rh atom", "searched": {"PET-MAD": {"starts": 160, "forms": 35, "paths": 604}, "r²SCAN": {"forms": 16, "paths": 4, "further_tops_looked_at": 15}}, "forms": [{"form": "A", "Mo": {"height_A": 2.68, "neighbours_A": {"Rh": [2.57, 2.58, 2.58, 2.67, 2.67, 2.69, 2.69, 2.7, 2.7, 2.72, 2.75, 2.82]}, "next_atom_beyond_those_A": 3.73, "Voronoi_volume_A3": 13.6, "from_the_nearest_Rh_site_A": 0.03, "Bader_charge_e": 1.08}, "Rh_atom_farthest_off_a_site": {"height_A": 0.08, "neighbours_A": {"Rh": [2.37, 2.38, 2.48, 2.49, 2.51, 2.51, 2.56, 2.69, 2.71]}, "next_atom_beyond_those_A": 3.07, "Voronoi_volume_A3": 12.5, "from_the_nearest_Rh_site_A": 2.08}, "Mo_to_that_A": 4.31, "host_atoms_well_off_their_sites": 1, "over_the_lowest_form_eV": {"r²SCAN": 0.0}}, {"form": "B", "Mo": {"height_A": 1.15, "neighbours_A": {"Rh": [2.36, 2.55, 2.56, 2.59, 2.6, 2.6, 2.63, 2.72, 2.77, 2.86]}, "next_atom_beyond_those_A": 3.67, "Voronoi_volume_A3": 13.9, "from_the_nearest_Rh_site_A": 0.04, "Bader_charge_e": 1.07}, "Rh_atom_farthest_off_a_site": {"height_A": 0.07, "neighbours_A": {"Rh": [2.37, 2.38, 2.48, 2.49, 2.5, 2.51, 2.57, 2.69, 2.7]}, "next_atom_beyond_those_A": 3.1, "Voronoi_volume_A3": 12.5, "from_the_nearest_Rh_site_A": 2.07}, "Mo_to_that_A": 5.27, "host_atoms_well_off_their_sites": 1, "over_the_lowest_form_eV": {"r²SCAN": 0.05}}, {"form": "C", "Mo": {"height_A": 1.2, "neighbours_A": {"Rh": [2.41, 2.48, 2.49, 2.49, 2.6, 2.65, 2.66, 2.7, 2.78, 3.03, 3.15]}, "next_atom_beyond_those_A": 3.54, "Voronoi_volume_A3": 13.8, "from_the_nearest_Rh_site_A": 0.26, "Bader_charge_e": 1.09}, "Rh_atom_farthest_off_a_site": {"height_A": 0.14, "neighbours_A": {"Rh": [2.36, 2.4, 2.49, 2.53, 2.55, 2.57, 2.72, 2.74, 2.9], "Mo": [2.49]}, "next_atom_beyond_those_A": 3.29, "Voronoi_volume_A3": 12.6, "from_the_nearest_Rh_site_A": 2.04}, "Mo_to_that_A": 2.49, "host_atoms_well_off_their_sites": 1, "over_the_lowest_form_eV": {"r²SCAN": 0.07}}, {"form": "D", "Mo": {"height_A": 1.14, "neighbours_A": {"Rh": [2.35, 2.59, 2.59, 2.6, 2.61, 2.62, 2.62, 2.69, 2.83, 2.83]}, "next_atom_beyond_those_A": 3.72, "Voronoi_volume_A3": 14.1, "from_the_nearest_Rh_site_A": 0.05, "Bader_charge_e": 1.07}, "Rh_atom_farthest_off_a_site": {"height_A": 0.02, "neighbours_A": {"Rh": [2.36, 2.38, 2.5, 2.5, 2.5, 2.5, 2.58, 2.69, 2.7]}, "next_atom_beyond_those_A": 3.12, "Voronoi_volume_A3": 12.6, "from_the_nearest_Rh_site_A": 2.05}, "Mo_to_that_A": 3.72, "host_atoms_well_off_their_sites": 1, "over_the_lowest_form_eV": {"r²SCAN": 0.08}}, {"form": "E", "Mo": {"height_A": 0.22, "neighbours_A": {"Rh": [2.31, 2.41, 2.47, 2.47, 2.47, 2.54, 2.55, 2.76, 2.76, 2.85]}, "next_atom_beyond_those_A": 3.35, "Voronoi_volume_A3": 12.4, "from_the_nearest_Rh_site_A": 2.01, "Bader_charge_e": 1.04}, "over_the_lowest_form_eV": {"r²SCAN": 0.29}}, {"form": "F", "Mo": {"height_A": 0.01, "neighbours_A": {"Rh": [2.7, 2.71, 2.72, 2.72, 2.76, 2.8, 2.83, 2.86, 2.87, 2.95, 2.96, 2.97, 2.98]}, "next_atom_beyond_those_A": 3.7, "Voronoi_volume_A3": 16.1, "from_the_nearest_Rh_site_A": 0.11, "Bader_charge_e": 1.01}, "Rh_atom_farthest_off_a_site": {"height_A": 0.1, "neighbours_A": {"Rh": [2.37, 2.4, 2.47, 2.49, 2.49, 2.53, 2.56, 2.72], "Mo": [2.71]}, "next_atom_beyond_those_A": 3.0, "Voronoi_volume_A3": 12.5, "from_the_nearest_Rh_site_A": 2.07}, "Mo_to_that_A": 2.71, "host_atoms_well_off_their_sites": 1, "over_the_lowest_form_eV": {"r²SCAN": 0.62}}], "lowest_form_over_the_lowest_state_of_Mo_here_eV": {"r²SCAN": 1.17, "PBEsol": 1.23, "RPBE": 1.05}, "main_hops": [{"hop": 1, "between_forms": ["E", "C"], "atoms_that_move_A": [["Rh", 2.02], ["Mo", 1.99]], "Mo_at_the_top": {"height_A": 0.58, "neighbours_A": {"Rh": [2.33, 2.44, 2.46, 2.46, 2.53, 2.67, 2.68, 2.73]}, "next_atom_beyond_those_A": 3.08, "Voronoi_volume_A3": 13.6, "Bader_charge_e": 1.05}, "top_over_its_two_ends_eV": {"r²SCAN": [0.64, 0.87]}, "top_over_the_lowest_form_eV": {"r²SCAN": 0.94}}, {"hop": 2, "between_forms": ["C", "C"], "atoms_that_move_A": [["Rh", 2.4], ["Rh", 2.4]], "Rh_at_the_top": {"height_A": 0.48, "neighbours_A": {"Rh": [2.39, 2.49, 2.57, 2.6, 2.66, 2.73, 2.77], "Mo": [2.39]}, "next_atom_beyond_those_A": 3.08, "Voronoi_volume_A3": 14.3, "Bader_charge_e": -0.14}, "top_over_its_two_ends_eV": {"r²SCAN": [0.89, 0.89]}, "top_over_the_lowest_form_eV": {"r²SCAN": 0.96}}, {"hop": 3, "between_forms": ["E", "F"], "atoms_that_move_A": [["Rh", 2.61], ["Mo", 2.39]], "Mo_at_the_top": {"height_A": 0.05, "neighbours_A": {"Rh": [2.31, 2.44, 2.44, 2.56, 2.56, 2.73, 2.76, 2.91, 2.92]}, "next_atom_beyond_those_A": 3.14, "Voronoi_volume_A3": 14.3, "Bader_charge_e": 1.05}, "top_over_its_two_ends_eV": {"r²SCAN": [1.0, 0.67]}, "top_over_the_lowest_form_eV": {"r²SCAN": 1.29}}], "lowest_route_along_[001]": {"hops_in_a_repeat": 3, "repeat_A": {"[001]": 3.8, "[1-20]": 0.0}, "highest_hop": 2, "migration_barrier_eV": {"r²SCAN": 0.96, "PBEsol": 1.09, "RPBE": 0.9}}, "lowest_route_along_[1-20]": {"hops_in_a_repeat": 2, "repeat_A": {"[001]": 1.9, "[1-20]": 4.25}, "highest_hop": 3, "migration_barrier_eV": {"r²SCAN": 1.29, "PBEsol": 1.37, "RPBE": 1.18}}}], "result": {"in the perfect crystal": {"carried_in_r²SCAN_by": "Mo in place of Rh, with one Rh vacancy", "activation_energy_eV": {"r²SCAN": 3.93, "PBEsol": 4.23, "RPBE": 3.68}}, "along [001]": {"carried_in_r²SCAN_by": "Mo as an interstitial, or on a site beside an interstitial Rh atom", "activation_energy_eV": {"r²SCAN": 2.13, "PBEsol": 2.33, "RPBE": 1.95}}, "along [1-20]": {"carried_in_r²SCAN_by": "Mo as an interstitial, or on a site beside an interstitial Rh atom", "activation_energy_eV": {"r²SCAN": 2.46, "PBEsol": 2.6, "RPBE": 2.23}}, "segregation_energy_eV_negative_if_bound": {"r²SCAN": -0.06, "PBEsol": -0.07, "RPBE": -0.05}, "easiest_top_over_the_lowest_state_in_the_perfect_crystal_eV": {"r²SCAN": 2.07, "PBEsol": 2.26, "RPBE": 1.9}, "easiest_direction_less_the_perfect_crystal_eV": {"r²SCAN": -1.8, "PBEsol": -1.9, "RPBE": -1.74}, "agreement": "The methods agree on the sign. In r²SCAN, PBEsol and RPBE the activation energy is lower along the boundary. They span 0.16 eV, or 8% of the largest.", "with_the_segregation_energy_counted": {"about": "That difference plus the segregation energy is the change in the activation energy of the flux of Mo, while it's dilute and in equilibrium with the perfect crystal. A strongly bound one soon fills its sites, and then gains less.", "easiest_direction_less_the_perfect_crystal_eV": {"r²SCAN": -1.86, "PBEsol": -1.97, "RPBE": -1.79}, "agreement": "The methods agree on the sign. In r²SCAN, PBEsol and RPBE that flux has a lower activation energy along the boundary. They span 0.18 eV, or 9% of the largest."}, "log10_rates": {"about": "The common logarithm of (kT/h) exp(−E/kT), per second, with that activation energy as E. The prefactor is assumed, and entropies and correlation are left out, so it may be off by a few powers of ten.", "at_100_C": {"easiest direction": {"r²SCAN": -15.9, "PBEsol": -18.6, "RPBE": -13.4, "spread": 5.2}, "perfect crystal": {"r²SCAN": -40.2, "PBEsol": -44.2, "RPBE": -36.8, "spread": 7.4}}, "at_400_C": {"easiest direction": {"r²SCAN": -2.8, "PBEsol": -4.3, "RPBE": -1.5, "spread": 2.8}, "perfect crystal": {"r²SCAN": -16.3, "PBEsol": -18.5, "RPBE": -14.4, "spread": 4.1}}}}, "structures": {"of": "Mo as an interstitial, or on a site beside an interstitial Rh atom, at the boundary, relaxed in r²SCAN", "cell_A": [[9.5016, -4.2492, 0.0], [0.0, 8.4984, 0.0], [0.0, 0.0, 26.248]], "boundary_at_z_A": 13.12, "symbols": "Rh Rh Rh Rh Rh Rh Rh Rh Rh Rh Rh Rh Rh Rh Rh Rh Rh Rh Rh Rh Rh Rh Rh Rh Rh Rh Rh Rh Rh Rh Rh Rh Rh Rh Rh Rh Rh Rh Rh Rh Rh Rh Rh Rh Rh Rh Rh Rh Rh Rh Rh Rh Rh Rh Rh Rh Rh Rh Rh Rh Rh Rh Rh Rh Rh Rh Rh Rh Rh Rh Rh Rh Rh Rh Rh Rh Rh Rh Rh Rh Rh Rh Rh Rh Rh Rh Rh Rh Rh Rh Rh Rh Rh Rh Rh Rh Rh Rh Rh Rh Rh Rh Rh Rh Rh Rh Rh Rh Rh Rh Rh Rh Rh Rh Rh Rh Rh Rh Rh Rh Rh Rh Rh Rh Rh Rh Rh Rh Rh Rh Rh Rh Rh Rh Rh Rh Rh Rh Rh Rh Rh Rh Rh Rh Rh Rh Rh Rh Rh Rh Mo", "lowest_form_A": [[0.95, 2.61, 1.15], [2.85, 0.88, 1.79], [2.85, 0.83, 24.38], [0.95, 2.54, 25.02], [0.95, 0.02, 26.21], [4.75, 2.61, 1.15], [6.65, 0.88, 1.79], [6.65, 0.83, 24.38], [4.75, 2.54, 25.02], [4.75, 0.02, 26.21], [2.85, 6.86, 1.15], [4.75, 5.13, 1.79], [4.75, 5.08, 24.38], [2.85, 6.79, 25.02], [2.85, 4.27, 26.21], [8.55, 2.61, 1.15], [10.45, 0.88, 1.79], [10.45, 0.83, 24.38], [8.55, 2.54, 25.02], [8.55, 0.02, 26.21], [6.65, 6.86, 1.15], [8.55, 5.13, 1.79], [8.55, 5.08, 24.38], [6.65, 6.79, 25.02], [6.65, 4.27, 26.21], [-0.95, 3.44, 2.68], [0.95, 1.72, 3.55], [2.85, 0.03, 4.35], [-0.96, 2.58, 5.22], [0.94, 0.9, 6.05], [0.94, 3.44, 6.89], [2.84, 1.76, 7.75], [0.94, 0.07, 8.55], [0.94, 2.62, 9.44], [2.85, 0.89, 10.29], [-0.97, 3.42, 11.23], [0.94, 1.7, 11.87], [0.92, 4.05, 13.14], [0.95, 1.6, 14.28], [-0.96, 3.31, 14.98], [0.98, 2.5, 16.72], [-0.95, 4.21, 17.54], [2.86, 1.65, 18.39], [0.96, 3.35, 19.27], [0.96, 0.81, 20.11], [-0.94, 2.5, 20.94], [0.95, 4.21, 21.8], [0.95, 1.65, 22.61], [-0.95, 3.38, 23.49], [2.85, 3.44, 2.68], [4.75, 1.71, 3.56], [6.64, 0.03, 4.36], [2.84, 2.58, 5.22], [4.74, 0.88, 6.09], [4.74, 3.44, 6.89], [6.64, 1.74, 7.76], [4.72, 0.04, 8.6], [4.73, 2.6, 9.42], [6.6, 0.86, 10.27], [2.85, 3.42, 11.23], [4.73, 1.7, 11.88], [4.77, 4.22, 13.12], [4.77, 1.62, 14.28], [2.86, 3.33, 14.95], [6.62, 0.78, 15.89], [4.74, 2.5, 16.73], [2.86, 4.18, 17.53], [6.65, 1.66, 18.41], [4.76, 3.35, 19.27], [4.75, 0.8, 20.07], [2.86, 2.51, 20.97], [4.76, 4.21, 21.8], [4.76, 1.64, 22.6], [2.85, 3.38, 23.49], [0.95, 7.68, 2.68], [2.85, 5.96, 3.57], [4.75, 4.28, 4.36], [0.94, 6.82, 5.23], [2.84, 5.13, 6.1], [2.84, 7.69, 6.87], [4.75, 5.99, 7.76], [2.83, 4.3, 8.64], [2.85, 6.86, 9.41], [4.78, 5.12, 10.27], [0.94, 7.77, 10.97], [3.02, 5.93, 11.87], [2.88, 8.49, 13.11], [2.97, 5.88, 14.31], [0.93, 6.62, 13.04], [4.79, 5.02, 15.87], [2.88, 6.78, 16.76], [0.97, 8.47, 17.61], [4.76, 5.9, 18.4], [2.86, 7.61, 19.3], [2.86, 5.04, 20.06], [0.96, 6.75, 20.94], [2.86, 8.46, 21.81], [2.86, 5.89, 22.6], [0.95, 7.62, 23.49], [6.65, 3.43, 2.68], [8.54, 1.71, 3.57], [10.45, 0.03, 4.36], [6.64, 2.57, 5.23], [8.55, 0.88, 6.1], [8.55, 3.44, 6.87], [10.44, 1.74, 7.77], [8.55, 0.05, 8.64], [8.53, 2.61, 9.4], [10.44, 0.88, 10.36], [6.6, 3.43, 11.2], [8.35, 1.69, 11.87], [8.51, 4.24, 13.05], [8.43, 1.53, 14.31], [6.66, 3.34, 14.97], [10.46, 0.78, 15.84], [8.55, 2.51, 16.75], [6.69, 4.21, 17.56], [10.46, 1.65, 18.4], [8.55, 3.35, 19.3], [8.56, 0.8, 20.07], [6.65, 2.5, 20.94], [8.55, 4.2, 21.82], [8.55, 1.64, 22.6], [6.65, 3.37, 23.49], [4.75, 7.68, 2.68], [6.65, 5.96, 3.56], [8.54, 4.28, 4.35], [4.75, 6.82, 5.23], [6.65, 5.13, 6.09], [6.65, 7.69, 6.89], [8.55, 6.0, 7.75], [6.66, 4.29, 8.6], [6.65, 6.85, 9.42], [8.53, 5.14, 10.29], [4.76, 7.68, 11.2], [6.64, 5.96, 11.89], [6.62, 8.45, 13.1], [6.68, 5.84, 14.28], [4.77, 7.61, 14.98], [8.56, 5.04, 15.87], [6.66, 6.76, 16.73], [4.74, 8.45, 17.56], [8.57, 5.92, 18.41], [6.67, 7.6, 19.29], [6.66, 5.05, 20.07], [4.76, 6.75, 20.94], [6.65, 8.45, 21.81], [6.66, 5.89, 22.6], [4.75, 7.62, 23.49], [0.99, -0.83, 15.18], [2.87, 0.8, 15.81]], "top_of_the_easiest_route_A": [[0.95, 2.61, 1.15], [2.85, 0.88, 1.79], [2.85, 0.83, 24.38], [0.95, 2.54, 25.02], [0.95, 0.02, 26.21], [4.75, 2.61, 1.15], [6.65, 0.88, 1.79], [6.65, 0.83, 24.38], [4.75, 2.54, 25.02], [4.75, 0.02, 26.21], [2.85, 6.86, 1.15], [4.75, 5.13, 1.79], [4.75, 5.08, 24.38], [2.85, 6.79, 25.02], [2.85, 4.27, 26.21], [8.55, 2.61, 1.15], [10.45, 0.88, 1.79], [10.45, 0.83, 24.38], [8.55, 2.54, 25.02], [8.55, 0.02, 26.21], [6.65, 6.86, 1.15], [8.55, 5.13, 1.79], [8.55, 5.08, 24.38], [6.65, 6.79, 25.02], [6.65, 4.27, 26.21], [-0.95, 3.41, 2.68], [0.95, 1.66, 3.56], [2.85, -0.03, 4.36], [-0.95, 2.5, 5.22], [0.95, 0.79, 6.09], [0.95, 3.34, 6.85], [2.85, 1.62, 7.74], [0.95, -0.11, 8.61], [0.95, 2.45, 9.41], [-0.94, 3.22, 11.26], [-0.36, 1.94, 13.59], [0.95, 4.34, 13.12], [2.24, 1.94, 13.6], [-1.03, 3.65, 15.11], [2.86, 0.94, 15.89], [0.95, 2.67, 16.67], [-0.94, 4.37, 17.57], [2.85, 1.79, 18.39], [0.95, 3.47, 19.26], [0.95, 0.9, 20.05], [-0.95, 2.58, 20.94], [0.95, 4.26, 21.8], [0.95, 1.69, 22.59], [-0.95, 3.4, 23.49], [2.85, 3.41, 2.68], [4.75, 1.67, 3.56], [6.65, -0.03, 4.36], [2.85, 2.5, 5.22], [4.75, 0.78, 6.08], [4.74, 3.32, 6.88], [6.65, 1.61, 7.75], [4.79, -0.12, 8.58], [4.73, 2.44, 9.43], [6.64, 0.73, 10.29], [2.84, 3.22, 11.27], [4.75, 1.51, 11.89], [4.76, 4.24, 13.05], [4.81, 1.82, 14.28], [2.94, 3.65, 15.11], [6.62, 0.98, 15.88], [4.76, 2.69, 16.76], [2.84, 4.37, 17.57], [6.66, 1.8, 18.41], [4.75, 3.48, 19.29], [4.75, 0.91, 20.07], [2.85, 2.58, 20.93], [4.75, 4.27, 21.81], [4.75, 1.69, 22.6], [2.85, 3.4, 23.49], [0.95, 7.66, 2.68], [2.85, 5.92, 3.56], [4.75, 4.22, 4.36], [0.95, 6.74, 5.23], [2.85, 5.04, 6.09], [2.85, 7.58, 6.89], [4.75, 5.86, 7.75], [2.85, 4.14, 8.63], [2.86, 6.68, 9.42], [4.76, 4.98, 10.3], [0.95, 7.47, 11.21], [2.86, 5.75, 11.85], [2.99, 8.18, 12.88], [2.86, 6.05, 14.27], [0.95, 7.85, 14.84], [4.78, 5.23, 15.89], [2.84, 6.93, 16.72], [0.95, 8.62, 17.48], [4.74, 6.05, 18.41], [2.85, 7.73, 19.27], [2.85, 5.16, 20.08], [0.95, 6.84, 20.94], [2.85, 8.52, 21.8], [2.85, 5.94, 22.61], [0.95, 7.65, 23.49], [6.65, 3.41, 2.68], [8.55, 1.67, 3.56], [10.45, -0.03, 4.35], [6.65, 2.5, 5.22], [8.55, 0.79, 6.09], [8.55, 3.33, 6.89], [10.45, 1.61, 7.77], [8.55, -0.11, 8.62], [8.54, 2.44, 9.42], [10.45, 0.68, 10.31], [6.6, 3.26, 11.16], [8.54, 1.5, 11.85], [8.41, 3.93, 12.88], [8.54, 1.8, 14.27], [6.66, 3.52, 14.94], [10.45, 0.98, 15.84], [8.56, 2.68, 16.72], [6.65, 4.36, 17.55], [10.45, 1.8, 18.4], [8.56, 3.48, 19.27], [8.56, 0.91, 20.08], [6.65, 2.58, 20.94], [8.55, 4.27, 21.8], [8.55, 1.69, 22.61], [6.65, 3.4, 23.49], [4.75, 7.66, 2.68], [6.65, 5.92, 3.56], [8.55, 4.22, 4.36], [4.75, 6.75, 5.22], [6.65, 5.03, 6.08], [6.66, 7.58, 6.88], [8.56, 5.86, 7.74], [6.62, 4.13, 8.58], [6.68, 6.69, 9.43], [8.5, 4.94, 10.29], [4.8, 7.5, 11.16], [6.65, 5.76, 11.89], [6.64, 8.49, 13.05], [6.58, 6.07, 14.28], [4.74, 7.77, 14.94], [8.54, 5.2, 15.88], [6.64, 6.94, 16.76], [4.75, 8.61, 17.55], [8.55, 6.04, 18.39], [6.65, 7.73, 19.29], [6.65, 5.16, 20.07], [4.75, 6.83, 20.94], [6.65, 8.52, 21.81], [6.65, 5.94, 22.6], [4.75, 7.66, 23.49], [2.9, 0.69, 10.29], [0.95, 1.42, 11.66]]}, "run_times": ["search for forms and paths on the learned potential PET-MAD, 25 runs (107 to 151 atoms): 2 to 2,682 s each on 8 vCPUs (AMD EPYC, AMD EPYC 9755, Intel Xeon).", "search for forms and paths on the learned potential PET-MAD, 3 runs (149 to 151 atoms): 32 to 4,809 s each on 16 vCPUs (AMD EPYC, AMD EPYC 9755, Intel Xeon).", "force constants on the learned potential PET-MAD, from which DFT's optimiser starts, 25 runs (149 to 151 atoms): 51 to 256 s each on 8 vCPUs (AMD EPYC, AMD EPYC 9755, Intel Xeon).", "r²SCAN relaxations of forms, paths and saddles in the DFT code, 31 runs (149 to 151 atoms): 24 to 143 s each on one H100.", "r²SCAN single point, with a search for lower electronic states, in the DFT code, 29 runs (107 to 151 atoms): 35 to 76 s each on one H100.", "PBEsol stresses of the perfect crystal, for its lattice, in the DFT code (1 atoms): 6 s on 16 vCPUs (AMD EPYC).", "PBEsol single point, with a search for lower electronic states, in the DFT code, 11 runs (149 to 151 atoms): 27 to 38 s each on one H100.", "RPBE stresses of the perfect crystal, for its lattice, in the DFT code (1 atoms): 5 s on 16 vCPUs (AMD EPYC).", "RPBE single point, with a search for lower electronic states, in the DFT code, 11 runs (149 to 151 atoms): 27 to 35 s each on one H100.", "r²SCAN single point, with a search for lower electronic states, in the DFT code, 2 runs (108 to 150 atoms): 39 to 61 s each on one H200.", "PBEsol single point, with a search for lower electronic states, in the DFT code (150 atoms): 33 s on one H200.", "RPBE single point, with a search for lower electronic states, in the DFT code (150 atoms): 27 s on one H200.", "r²SCAN relaxations of forms, paths and saddles in the DFT code, 6 runs (107 to 108 atoms): 192 to 526 s each on 8 vCPUs (AMD EPYC, AMD EPYC 9755).", "PBEsol single point, with a search for lower electronic states, in the DFT code, 5 runs (107 to 108 atoms): 139 to 421 s each on 8 vCPUs (AMD EPYC, AMD EPYC 9755).", "RPBE single point, with a search for lower electronic states, in the DFT code, 5 runs (107 to 108 atoms): 259 to 477 s each on 8 vCPUs (AMD EPYC, AMD EPYC 9755, Intel Xeon 6975P-C)."]}